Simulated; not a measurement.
{"material": "R-3m GeSb₂Te₄(0001) on I4/mmm Sr₂ZnN₂(001)", "family": "junctions of semiconductors and insulators", "design": {"substrate": "Sr2ZnN2", "film": "GeSb2Te4", "fit": 1}, "method": "One abrupt interface between two stoichiometric slabs in vacuum, at 0 K, with the film strained to the substrate. Indices are on the axes of each space group's standard setting. Each crystal was relaxed beforehand in r²SCAN+rVV10 in VASP. The learned potential PET-MAD ranked its faces and endings, and with D3 chose the arrangement, and but for magnetic metals and some other magnets set the film's thinning and inner displacements and each slab's far face, which DFT holds as they are. r²SCAN+rVV10 in our DFT code (PAW, 480 eV, dipole correction) relaxed up to 6 Å on each side of the interface, and the same atoms of each slab alone, for up to three pairs of endings. The values are those of the pair with the highest work of separation less the cost of its two cuts, which is the potential's less what the bare slabs gain in DFT. Band edges are those of the unstrained bulk crystals in HSE06, plus any spin–orbit shift, lined up by the atoms' potentials in each slab's middle, and followed to the interface along any field there. The spin–orbit shifts of GeSb₂Te₄ are HSE06's own, on that build. They're how far the whole zone's edges move, against the mean potential, when the coupling is turned on. The spin–orbit shifts of Sr₂ZnN₂ are from r²SCAN in VASP.", "check_against_measurements": {"summary": "The valence offsets were compared with published measurements on 103 pairs, whatever face was measured, and the conduction offsets on 40, many of them derived from measured gaps. They were 0.91 and 0.93 eV off (root mean square). Half of the valence offsets were within 0.38 eV, but 19 missed by over 1 eV, and the worst by 3.9 eV. Sorted afterwards, those with a face that is said to be made neutral by a partly filled plane, or with a warning of a field, did no better than predicting no change, and those with a gap of over 6 eV were about 1.2 eV off. The work and the dipole are unchecked. About a fifth of the library was added after this comparison: most of its magnets, ordered alloys and semimetals, every crystal of over 24 atoms, and those with Pr, Nd or a noble gas.", "properties": {"valence offset": {"bar": "missed, with a mean error in a change of 0.92 eV, against a bar of 0.35 and 1.76 for predicting no change", "least_change_taken_as_resolved": "0.95 eV"}, "conduction offset": {"bar": "missed, with a mean error in a change of 0.70 eV, against a bar of 0.35 and 1.42 for predicting no change", "least_change_taken_as_resolved": "0.95 eV"}}}, "known_limit": "Our DFT code often warns that a k-mesh, which is shifted off Γ, lacks the crystal's symmetry. For 107 bulk crystals with that warning, the HSE06 gaps were within 0.1 eV of VASP's. Its effect on the slabs is untested.", "warnings": ["GeSb₂Te₄ is a small ordered cell, which stands for a crystal whose mixed atoms are usually disordered. Its gap and band edges may differ from a random one's by a few tenths of an eV.", "Nothing tests how far the two crystals would react in time, or whether this interface could be grown. Other faces, endings or oxygen contents can give very different values."], "caution": "Some of these results are doubtful; see the notes after them.", "substrate": {"formula": "Sr2ZnN2", "space_group": "I4/mmm", "lattice_lengths_A": [3.841, 3.841, 12.784], "face": "(001)", "cells_in_the_ending": 1, "outer_planes_before_relaxing": "SrN, Zn at 2.0 Å", "on_the_relaxed_bare_face": "each element's outermost atom lies at a depth of 0.0 Å for Sr, 0.2 Å for N and 2.1 Å for Zn", "hse06_gap_eV": 1.62, "r2scan_rvv10_gap_without_spin_orbit_coupling_eV": 1.08, "spin_orbit_coupling_included": true, "bare_ionisation_energy_eV": 2.22, "bare_electron_affinity_eV": 0.6}, "film": {"formula": "GeSb2Te4", "space_group": "R-3m", "lattice_lengths_A": [4.26, 4.26, 41.25], "face": "(0001)", "cells_in_the_ending": 1, "outer_planes_before_relaxing": "Te, Sb at 1.7 Å", "on_the_relaxed_bare_face": "each element's outermost atom lies at a depth of 0.0 Å for Te, 1.6 Å for Sb and 5.2 Å for Ge", "note": "The lattice lengths are the unstrained crystal's, and the bare levels the strained film's.", "hse06_gap_eV": 0.12, "r2scan_rvv10_gap_without_spin_orbit_coupling_eV": 0.31, "spin_orbit_coupling_included": true, "bare_ionisation_energy_eV": 4.72, "bare_electron_affinity_eV": 4.59}, "fit": "7 cells of GeSb₂Te₄(0001) on 8 of Sr₂ZnN₂(001), with [10-10] along [010], in 118.0 Å² and 258 atoms; the film is strained by +4.1% and +3.0% in the plane and −4.4% along its normal", "values": {"valence_offset_eV": null, "conduction_offset_eV": null, "work_of_separation_J_per_m2": 0.67, "shortest_distance_across_A": 3.34, "interface_dipole_eV": null, "alignment": null}, "standard_errors": {}, "definitions": {"valence_offset_eV": "The film's valence edge less the substrate's.", "conduction_offset_eV": "The film's conduction edge less the substrate's.", "work_of_separation_J_per_m2": "The energy to part the interface into two relaxed slabs, with the film still strained.", "shortest_distance_across_A": "The shortest distance between an atom of the substrate and one of the film.", "interface_dipole_eV": "How far joining raises the film's levels against the substrate's, from where a common vacuum level puts them."}, "search": ["the learned potential PET-MAD, with D3's dispersion, relaxed 32 placings, and has a work of separation of 0.69 J/m² for this one", "Sr₂ZnN₂ ends, before relaxing and in one cell of its face, in SrN, Zn at 2.0 Å", "GeSb₂Te₄ ends, before relaxing and in one cell of its face, in Te, Sb at 1.7 Å"], "other_endings": [], "bonding": "shortest distance across 3.34 Å (Te–N, the film's atom first); contacts within 1.17 times their covalent radii and 0.7 Å of both atoms' shortest: Te–Sr 11.0 per nm² at 3.50–3.83 Å", "structure": {"cell_A": [[-7.682, 0.0, 0.0], [-3.841, -15.365, 0.0], [0.0, 0.0, 64.0]], "symbols": "Sr N Zn N Sr Sr N Zn N Sr Sr N Zn N Sr Sr N Zn N Sr Sr N Zn N Sr Sr N Zn N Sr Sr N Zn N Sr Sr N Zn N Sr Sr N Zn N Sr Sr N Zn N Sr Sr N Zn N Sr Sr N Zn N Sr Sr N Zn N Sr Sr N Zn N Sr Sr N Zn N Sr Sr N Zn N Sr Sr N Zn N Sr Sr N Zn N Sr Sr N Zn N Sr Sr N Zn N Sr Sr N Zn N Sr Sr N Zn N Sr Sr N Zn N Sr Sr N Zn N Sr Sr N Zn N Sr Sr N Zn N Sr Sr N Zn N Sr Sr N Zn N Sr Sr N Zn N Sr Sr N Zn N Sr Sr N Zn N Sr Sr N Zn N Sr Te Sb Te Ge Te Sb Te Te Sb Te Ge Te Sb Te Te Sb Te Ge Te Sb Te Te Sb Te Ge Te Sb Te Te Sb Te Ge Te Sb Te Te Sb Te Ge Te Sb Te Te Sb Te Ge Te Sb Te Te Sb Te Ge Te Sb Te Te Sb Te Ge Te Sb Te Te Sb Te Ge Te Sb Te Te Sb Te Ge Te Sb Te Te Sb Te Ge Te Sb Te Te Sb Te Ge Te Sb Te Te Sb Te Ge Te Sb Te", "substrate_atoms": 160, "positions_from_the_learned_potential_A": [[-3.84, -7.68, 7.0], [-5.76, -9.6, 7.29], [-5.76, -9.6, 9.11], [-5.76, -9.6, 10.93], [-3.85, -7.68, 11.11], [-5.76, -9.6, 13.46], [-3.84, -7.68, 13.65], [-3.84, -7.68, 15.48], [-3.84, -7.68, 17.31], [-5.76, -9.6, 17.5], [-3.84, -7.68, 19.85], [-5.76, -9.6, 20.04], [-5.76, -9.6, 21.87], [-5.76, -9.6, 23.7], [-3.84, -7.68, 23.89], [-5.76, -9.6, 26.26], [-3.84, -7.68, 26.39], [-7.67, -11.53, 28.22], [-7.66, -11.52, 30.01], [-5.76, -9.63, 30.49], [-3.84, -3.84, 7.0], [-5.76, -5.76, 7.29], [-5.76, -5.76, 9.11], [-5.76, -5.76, 10.93], [-3.85, -3.84, 11.11], [-5.76, -5.76, 13.46], [-3.84, -3.84, 13.65], [-3.84, -3.84, 15.48], [-3.84, -3.84, 17.31], [-5.76, -5.76, 17.5], [-3.84, -3.84, 19.85], [-5.76, -5.76, 20.04], [-5.76, -5.76, 21.87], [-5.76, -5.76, 23.7], [-3.84, -3.84, 23.89], [-5.76, -5.77, 26.26], [-3.84, -3.84, 26.39], [-7.68, -7.68, 28.22], [-7.67, -7.66, 30.01], [-5.78, -5.78, 30.48], [-7.68, -15.36, 7.0], [-5.76, -1.92, 7.29], [-5.76, -1.92, 9.11], [-5.76, -1.92, 10.93], [-3.85, -0.0, 11.11], [-5.76, -1.92, 13.46], [-3.84, -0.0, 13.65], [-3.84, -0.0, 15.48], [-3.84, -0.0, 17.31], [-5.76, -1.92, 17.5], [-3.84, -0.0, 19.85], [-5.76, -1.92, 20.04], [-5.76, -1.92, 21.87], [-5.76, -1.92, 23.7], [-3.84, -0.0, 23.89], [-5.76, -1.92, 26.26], [-7.68, -15.36, 26.39], [-7.68, -3.84, 28.21], [-7.67, -3.82, 30.01], [-5.76, -1.94, 30.46], [-7.68, -7.68, 7.0], [-9.6, -9.6, 7.29], [-9.6, -9.6, 9.11], [-9.6, -9.6, 10.93], [-7.69, -7.68, 11.11], [-9.6, -9.6, 13.46], [-7.68, -7.68, 13.65], [-7.68, -7.68, 15.48], [-7.68, -7.68, 17.31], [-9.6, -9.6, 17.5], [-7.68, -7.68, 19.85], [-9.6, -9.6, 20.04], [-9.6, -9.6, 21.87], [-9.6, -9.6, 23.7], [-7.68, -7.68, 23.89], [-9.6, -9.61, 26.26], [-7.68, -7.69, 26.39], [-3.84, -11.55, 28.21], [-3.82, -11.6, 30.0], [-9.6, -9.64, 30.47], [-7.68, -3.84, 7.0], [-1.92, -5.76, 7.29], [-1.92, -5.76, 9.11], [-1.92, -5.76, 10.93], [-7.69, -3.84, 11.11], [-1.92, -5.76, 13.46], [-7.68, -3.84, 13.65], [-7.68, -3.84, 15.48], [-7.68, -3.84, 17.31], [-1.92, -5.76, 17.5], [-7.68, -3.84, 19.85], [-1.92, -5.76, 20.04], [-1.92, -5.76, 21.87], [-1.92, -5.76, 23.7], [-7.68, -3.84, 23.89], [-1.92, -5.77, 26.26], [-7.69, -3.84, 26.39], [-3.84, -7.71, 28.22], [-3.83, -7.77, 30.01], [-1.93, -5.8, 30.49], [-11.52, -15.36, 7.0], [-1.92, -1.92, 7.29], [-1.92, -1.92, 9.11], [-1.92, -1.92, 10.93], [-0.0, -0.0, 11.11], [-1.92, -1.92, 13.46], [-0.0, -0.0, 13.65], [-0.0, -0.0, 15.48], [-0.0, -0.0, 17.31], [-1.92, -1.92, 17.5], [-0.0, -0.0, 19.85], [-1.92, -1.92, 20.04], [-1.92, -1.92, 21.87], [-1.92, -1.92, 23.7], [-0.0, -0.0, 23.89], [-1.92, -1.92, 26.26], [-3.85, -15.36, 26.38], [-3.83, -3.86, 28.22], [-3.83, -3.91, 30.01], [-1.92, -1.95, 30.5], [-3.84, -11.52, 7.0], [-5.76, -13.44, 7.29], [-5.76, -13.44, 9.11], [-5.76, -13.44, 10.93], [-3.85, -11.52, 11.11], [-5.76, -13.44, 13.46], [-3.84, -11.52, 13.65], [-3.84, -11.52, 15.48], [-3.84, -11.52, 17.31], [-5.76, -13.44, 17.5], [-3.84, -11.52, 19.85], [-5.76, -13.44, 20.04], [-5.76, -13.44, 21.87], [-5.76, -13.44, 23.7], [-3.84, -11.52, 23.89], [-5.76, -13.45, 26.26], [-3.85, -11.52, 26.38], [-3.83, -0.01, 28.22], [-3.82, -0.04, 30.02], [-5.75, -13.48, 30.5], [-7.68, -11.52, 7.0], [-9.6, -13.44, 7.29], [-9.6, -13.44, 9.11], [-9.6, -13.44, 10.93], [-7.69, -11.52, 11.11], [-9.6, -13.44, 13.46], [-7.68, -11.52, 13.65], [-7.68, -11.52, 15.48], [-7.68, -11.52, 17.31], [-9.6, -13.44, 17.5], [-7.68, -11.52, 19.85], [-9.6, -13.44, 20.04], [-9.6, -13.44, 21.87], [-9.6, -13.44, 23.7], [-7.68, -11.52, 23.89], [-9.6, -13.45, 26.26], [-7.68, -11.53, 26.39], [-7.68, -0.01, 28.2], [-7.66, -0.01, 30.0], [-9.59, -13.47, 30.45], [-5.28, -8.94, 57.0], [-4.0, -11.12, 55.38], [-2.71, -8.93, 53.42], [-5.27, -8.92, 51.79], [-3.98, -11.13, 50.13], [-6.54, -11.12, 48.21], [-5.25, -8.93, 46.58], [-3.99, -11.13, 43.84], [-2.71, -8.92, 42.22], [-5.26, -8.94, 40.29], [-3.99, -11.11, 38.64], [-6.51, -11.14, 36.92], [-5.14, -8.99, 35.08], [-3.96, -11.09, 33.35], [-9.13, -11.13, 57.0], [-7.84, -13.31, 55.38], [-6.55, -11.13, 53.42], [-9.11, -11.11, 51.79], [-7.82, -13.33, 50.13], [-10.38, -13.31, 48.21], [-9.09, -11.13, 46.58], [-7.83, -13.32, 43.84], [-6.55, -11.12, 42.22], [-9.1, -11.13, 40.29], [-7.83, -13.3, 38.64], [-10.44, -13.33, 36.98], [-9.01, -11.08, 35.05], [-7.83, -13.33, 33.43], [-5.28, -0.16, 57.0], [-4.0, -2.34, 55.38], [-2.71, -0.16, 53.42], [-5.27, -0.14, 51.79], [-3.98, -2.35, 50.13], [-6.54, -2.34, 48.21], [-5.25, -0.15, 46.58], [-3.99, -2.35, 43.84], [-2.71, -0.14, 42.22], [-5.26, -0.16, 40.29], [-3.99, -2.33, 38.64], [-6.59, -2.33, 36.97], [-5.18, -0.16, 35.05], [-3.98, -2.33, 33.42], [-5.28, -13.33, 57.0], [-0.16, -0.14, 55.38], [-10.39, -13.32, 53.42], [-5.27, -13.3, 51.79], [-0.14, -0.16, 50.13], [-2.7, -0.14, 48.21], [-5.25, -13.32, 46.58], [-0.15, -0.15, 43.84], [-10.39, -13.31, 42.22], [-5.26, -13.33, 40.29], [-0.14, -0.14, 38.64], [-2.66, -0.15, 36.91], [-5.15, -13.34, 35.1], [-0.12, -0.18, 33.33], [-5.28, -4.55, 57.0], [-4.0, -6.73, 55.38], [-2.71, -4.54, 53.42], [-5.27, -4.53, 51.79], [-3.98, -6.74, 50.13], [-6.54, -6.73, 48.21], [-5.25, -4.54, 46.58], [-3.99, -6.74, 43.84], [-2.71, -4.53, 42.22], [-5.26, -4.55, 40.29], [-3.99, -6.72, 38.64], [-6.55, -6.73, 36.95], [-5.16, -4.6, 35.06], [-3.97, -6.7, 33.4], [-1.44, -2.35, 57.0], [-7.84, -4.53, 55.38], [-6.55, -2.35, 53.42], [-1.43, -2.33, 51.79], [-7.82, -4.55, 50.13], [-2.7, -4.53, 48.21], [-1.41, -2.35, 46.58], [-7.83, -4.54, 43.84], [-6.55, -2.34, 42.22], [-1.42, -2.35, 40.29], [-7.83, -4.53, 38.64], [-2.69, -4.54, 36.94], [-1.31, -2.29, 35.09], [-7.81, -4.59, 33.37], [-9.13, -6.74, 57.0], [-7.84, -8.92, 55.38], [-6.55, -6.74, 53.42], [-9.11, -6.72, 51.79], [-7.82, -8.94, 50.13], [-2.7, -8.92, 48.21], [-9.09, -6.74, 46.58], [-7.83, -8.93, 43.84], [-6.55, -6.73, 42.22], [-9.1, -6.74, 40.29], [-7.83, -8.92, 38.64], [-2.73, -8.95, 36.96], [-8.99, -6.67, 35.08], [-7.82, -8.97, 33.41]], "relaxed_positions_A": [[-3.84, -7.68, 7.0], [-5.76, -9.6, 7.29], [-5.76, -9.6, 9.11], [-5.76, -9.6, 10.93], [-3.85, -7.68, 11.11], [-5.76, -9.6, 13.46], [-3.84, -7.68, 13.65], [-3.84, -7.68, 15.48], [-3.84, -7.68, 17.31], [-5.76, -9.6, 17.5], [-3.84, -7.68, 19.85], [-5.76, -9.6, 20.04], [-5.76, -9.6, 21.87], [-5.76, -9.6, 23.7], [-3.84, -7.68, 23.89], [-5.76, -9.61, 26.26], [-3.84, -7.68, 26.4], [-7.67, -11.53, 28.23], [-7.67, -11.53, 30.03], [-5.77, -9.62, 30.48], [-3.84, -3.84, 7.0], [-5.76, -5.76, 7.29], [-5.76, -5.76, 9.11], [-5.76, -5.76, 10.93], [-3.85, -3.84, 11.11], [-5.76, -5.76, 13.46], [-3.84, -3.84, 13.65], [-3.84, -3.84, 15.48], [-3.84, -3.84, 17.31], [-5.76, -5.76, 17.5], [-3.84, -3.84, 19.85], [-5.76, -5.76, 20.04], [-5.76, -5.76, 21.87], [-5.76, -5.76, 23.7], [-3.84, -3.84, 23.89], [-5.76, -5.76, 26.26], [-3.84, -3.84, 26.4], [-7.68, -7.68, 28.23], [-7.67, -7.67, 30.03], [-5.77, -5.78, 30.47], [-7.68, -15.36, 7.0], [-5.76, -1.92, 7.29], [-5.76, -1.92, 9.11], [-5.76, -1.92, 10.93], [-3.85, -0.0, 11.11], [-5.76, -1.92, 13.46], [-3.84, 0.0, 13.65], [-3.84, 0.0, 15.48], [-3.84, 0.0, 17.31], [-5.76, -1.92, 17.5], [-3.84, 0.0, 19.85], [-5.76, -1.92, 20.04], [-5.76, -1.92, 21.87], [-5.76, -1.92, 23.7], [-3.84, 0.0, 23.89], [-5.76, -1.92, 26.25], [-7.68, -15.37, 26.4], [-7.68, -3.83, 28.23], [-7.67, -3.82, 30.03], [-5.75, -1.93, 30.46], [-7.68, -7.68, 7.0], [-9.6, -9.6, 7.29], [-9.6, -9.6, 9.11], [-9.6, -9.6, 10.93], [-7.69, -7.68, 11.11], [-9.6, -9.6, 13.46], [-7.68, -7.68, 13.65], [-7.68, -7.68, 15.48], [-7.68, -7.68, 17.31], [-9.6, -9.6, 17.5], [-7.68, -7.68, 19.85], [-9.6, -9.6, 20.04], [-9.6, -9.6, 21.87], [-9.6, -9.6, 23.7], [-7.68, -7.68, 23.89], [-9.6, -9.61, 26.26], [-7.68, -7.69, 26.4], [-3.84, -11.55, 28.22], [-3.83, -11.58, 30.02], [-9.6, -9.63, 30.47], [-7.68, -3.84, 7.0], [-1.92, -5.76, 7.29], [-1.92, -5.76, 9.11], [-1.92, -5.76, 10.93], [-7.69, -3.84, 11.11], [-1.92, -5.76, 13.46], [-7.68, -3.84, 13.65], [-7.68, -3.84, 15.48], [-7.68, -3.84, 17.31], [-1.92, -5.76, 17.5], [-7.68, -3.84, 19.85], [-1.92, -5.76, 20.04], [-1.92, -5.76, 21.87], [-1.92, -5.76, 23.7], [-7.68, -3.84, 23.89], [-1.92, -5.76, 26.26], [-7.68, -3.85, 26.4], [-3.84, -7.71, 28.23], [-3.83, -7.75, 30.03], [-1.93, -5.79, 30.48], [-11.52, -15.36, 7.0], [-1.92, -1.92, 7.29], [-1.92, -1.92, 9.11], [-1.92, -1.92, 10.93], [-0.0, -0.0, 11.11], [-1.92, -1.92, 13.46], [0.0, 0.0, 13.65], [0.0, 0.0, 15.48], [0.0, 0.0, 17.31], [-1.92, -1.92, 17.5], [0.0, 0.0, 19.85], [-1.92, -1.92, 20.04], [-1.92, -1.92, 21.87], [-1.92, -1.92, 23.7], [0.0, 0.0, 23.89], [-1.92, -1.92, 26.25], [-3.84, -15.37, 26.39], [-3.84, -3.86, 28.23], [-3.83, -3.89, 30.03], [-1.92, -1.94, 30.48], [-3.84, -11.52, 7.0], [-5.76, -13.44, 7.29], [-5.76, -13.44, 9.11], [-5.76, -13.44, 10.93], [-3.85, -11.52, 11.11], [-5.76, -13.44, 13.46], [-3.84, -11.52, 13.65], [-3.84, -11.52, 15.48], [-3.84, -11.52, 17.31], [-5.76, -13.44, 17.5], [-3.84, -11.52, 19.85], [-5.76, -13.44, 20.04], [-5.76, -13.44, 21.87], [-5.76, -13.44, 23.7], [-3.84, -11.52, 23.89], [-5.76, -13.45, 26.25], [-3.84, -11.52, 26.4], [-3.83, -0.01, 28.23], [-3.82, -0.03, 30.03], [-5.76, -13.46, 30.48], [-7.68, -11.52, 7.0], [-9.6, -13.44, 7.29], [-9.6, -13.44, 9.11], [-9.6, -13.44, 10.93], [-7.69, -11.52, 11.11], [-9.6, -13.44, 13.46], [-7.68, -11.52, 13.65], [-7.68, -11.52, 15.48], [-7.68, -11.52, 17.31], [-9.6, -13.44, 17.5], [-7.68, -11.52, 19.85], [-9.6, -13.44, 20.04], [-9.6, -13.44, 21.87], [-9.6, -13.44, 23.7], [-7.68, -11.52, 23.89], [-9.6, -13.45, 26.25], [-7.68, -11.53, 26.4], [-7.68, -0.0, 28.22], [-7.67, -0.01, 30.02], [-9.59, -13.47, 30.45], [-5.28, -8.94, 56.97], [-4.0, -11.12, 55.35], [-2.71, -8.93, 53.39], [-5.26, -8.91, 51.76], [-3.98, -11.13, 50.1], [-6.54, -11.12, 48.18], [-5.25, -8.93, 46.55], [-3.99, -11.13, 43.82], [-2.71, -8.92, 42.19], [-5.26, -8.94, 40.26], [-3.98, -11.11, 38.61], [-6.53, -11.13, 36.94], [-5.17, -9.0, 35.12], [-3.95, -11.1, 33.37], [-9.12, -11.13, 56.97], [-7.84, -13.31, 55.35], [-6.55, -11.13, 53.39], [-9.11, -11.11, 51.76], [-7.82, -13.33, 50.1], [-10.38, -13.31, 48.18], [-9.09, -11.13, 46.55], [-7.83, -13.32, 43.82], [-6.55, -11.12, 42.19], [-9.1, -11.13, 40.26], [-7.82, -13.3, 38.61], [-10.41, -13.32, 36.97], [-9.04, -11.08, 35.07], [-7.81, -13.33, 33.46], [-5.28, -0.16, 56.97], [-4.0, -2.34, 55.35], [-2.71, -0.15, 53.39], [-5.26, -0.14, 51.76], [-3.98, -2.35, 50.1], [-6.54, -2.34, 48.18], [-5.25, -0.15, 46.55], [-3.99, -2.35, 43.82], [-2.71, -0.14, 42.19], [-5.26, -0.16, 40.26], [-3.98, -2.33, 38.61], [-6.56, -2.34, 36.97], [-5.21, -0.17, 35.06], [-3.96, -2.34, 33.45], [-5.28, -13.33, 56.97], [-0.16, -0.14, 55.35], [-10.39, -13.32, 53.39], [-5.26, -13.3, 51.76], [-0.14, -0.16, 50.1], [-2.69, -0.14, 48.18], [-5.25, -13.32, 46.55], [-0.14, -0.15, 43.82], [-10.39, -13.31, 42.19], [-5.26, -13.33, 40.26], [-0.14, -0.14, 38.61], [-2.68, -0.15, 36.93], [-5.18, -13.33, 35.14], [-0.11, -0.18, 33.36], [-5.28, -4.55, 56.97], [-4.0, -6.73, 55.35], [-2.71, -4.54, 53.39], [-5.26, -4.53, 51.76], [-3.98, -6.74, 50.1], [-6.54, -6.73, 48.18], [-5.25, -4.54, 46.55], [-3.99, -6.74, 43.82], [-2.71, -4.53, 42.19], [-5.26, -4.55, 40.26], [-3.98, -6.72, 38.61], [-6.54, -6.73, 36.97], [-5.18, -4.6, 35.09], [-3.95, -6.71, 33.42], [-1.44, -2.35, 56.97], [-7.84, -4.53, 55.35], [-6.55, -2.35, 53.39], [-1.42, -2.33, 51.76], [-7.82, -4.55, 50.1], [-2.69, -4.53, 48.18], [-1.41, -2.35, 46.55], [-7.83, -4.54, 43.82], [-6.55, -2.34, 42.19], [-1.41, -2.35, 40.26], [-7.82, -4.53, 38.61], [-2.7, -4.55, 36.96], [-1.33, -2.29, 35.13], [-7.79, -4.58, 33.39], [-9.12, -6.74, 56.97], [-7.84, -8.92, 55.35], [-6.55, -6.74, 53.39], [-9.11, -6.72, 51.76], [-7.82, -8.94, 50.1], [-2.69, -8.92, 48.18], [-9.09, -6.74, 46.55], [-7.83, -8.93, 43.82], [-6.55, -6.73, 42.19], [-9.1, -6.74, 40.26], [-7.82, -8.91, 38.61], [-2.72, -8.94, 36.98], [-9.01, -6.66, 35.1], [-7.8, -8.96, 33.44]], "largest_force_eV_per_A": 0.041}, "notes_on_the_results": {"warnings": ["Alone, the slab of Sr₂ZnN₂ has states deep in its gap, as a face that isn't fully reconstructed does. Its bare levels, the dipole and the work may therefore be far from a real surface's, and so may the line-up where the crystals hardly bond.", "Spin–orbit coupling may close or invert GeSb₂Te₄'s gap, so its edges may be out by a few tenths of an eV.", "The comparison with measurements had no search of the whole zone, and took every spin–orbit shift from r²SCAN, so it doesn't test how the edges of GeSb₂Te₄ are found here."], "why_null": "Values of valence_offset_eV, conduction_offset_eV, interface_dipole_eV and alignment that aren't known to be sound are left out."}, "run_times": ["structure search with the learned potential PET-MAD and D3 (258 atoms): 280 s on 16 vCPUs (AMD EPYC).", "r²SCAN+rVV10 potentials and edges of a bulk crystal in our DFT code, 2 runs (5 to 7 atoms): 4 to 18 s each on 16 vCPUs (AMD EPYC, Intel Xeon).", "HSE06 band edges of a bulk crystal in our DFT code, 2 runs (5 to 7 atoms): 6 to 31 s each on 16 vCPUs (AMD EPYC).", "r²SCAN+rVV10 relaxation of a slab in our DFT code (258 atoms): 787 s on 60 vCPUs (Intel Xeon).", "r²SCAN+rVV10 single point of a slab in our DFT code (258 atoms): 614 s on 60 vCPUs (Intel Xeon).", "r²SCAN+rVV10 relaxation of a slab in our DFT code, 2 runs (98 to 160 atoms): 103 to 361 s each on 16 vCPUs (Intel Xeon).", "r²SCAN+rVV10 single point of a slab in our DFT code, 2 runs (98 to 160 atoms): 148 to 204 s each on 16 vCPUs (Intel Xeon).", "r²SCAN+rVV10 relaxation of a slab in our DFT code, with no result as it stopped with an error, 2 runs: 1,284 to 1,620 s each on 16 vCPUs (Intel Xeon).", "HSE06 band edges of Sr₂ZnN₂, at listed points and over the zone, in our DFT code (5 atoms): 13 s on 16 vCPUs (Intel Xeon).", "HSE06 band edges of GeSb₂Te₄, at listed points and over the zone, in our DFT code (7 atoms): 35 s on 16 vCPUs (Intel Xeon).", "HSE06 band edges of GeSb₂Te₄ over the zone, without and with spin–orbit coupling, each started from r²SCAN, in our DFT code (7 atoms): 131 s on 16 vCPUs (Intel Xeon)."]}